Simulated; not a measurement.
{"title": "Ordered monolayers of R–SH (R = butyl) on bare AlN(10-10)", "method": "Plane-wave PAW DFT in VASP 6.6.1, at 0 K with no vibrations. rev-vdW-DF2 relaxed the structures, and r²SCAN+rVV10, optB88-vdW and BEEF-vdW are single points on those. The three vdW-DFs use VASP's recommended PAW datasets at 500 eV, and r²SCAN+rVV10 harder ones at 600 eV. The single points have real-space projectors, a dipole correction and on a metal a finer mesh of k-points than the relaxations. Smearing is Gaussian, of 0.15 eV on a metal and otherwise 0.03, and energies are extrapolated to none. At each density, rigid molecules with extended chains were packed from random starts, the learned potential PET-MAD-S with D3 relaxed and varied the best of those, and DFT relaxed the lowest few. The free molecule is the lowest of up to four conformers, with its chain extended. A second search on the potential began from the lowest arrangements of the heads and their protons that it had found with ethyl tails. Where a layer seemed to lie too high it had a further start, which was built from a like layer with another tail or on a like face, or came from a longer search on the potential.", "known_errors": "This kind of calculation missed our marks against measured monolayers, each of which was compared at its measured density, or else at the one with the lowest energy per molecule. For 33 layers the change of work function was off by 0.5 to 0.6 eV (69 to 87%, by the functional), mostly too negative, which is about as poor as guessing one value. Only 8 of those were measured from a clean face, and there rev-vdW-DF2 was off by 0.4 eV (56%). The tilts of 22 were off by 23° (109%), mostly too large. The thicknesses of 13 were off by 18%, and the densities of 18 by 19%, both mostly too small. The energies are unchecked. A second, harder search of 55 random layers found a packing over 0.1 eV lower for 3 of them, by up to 0.3 eV (16%). It moved their changes of work function, which depend strongly on the packing, by about 0.14 eV (12%) on average, and by up to 1.6 eV. Finer k-points moved 16 layers' energies by at most 0.02 eV (0.3% on average). The layer is a perfect crystal with at most three molecules in its cell, on a flat face. So small a cell can space the heads unevenly, which overstates a layer's crowding. A real layer has disordered chains, domains and pinholes, and may rebuild the face, as thiolates do on Cu, Ag and Au by binding adatoms. The search started from the stated form of the head, with acidic protons free to move, so another form may be lower. No barrier to forming the layer, or to its falling apart, was calculated. The energies leave out the entropy that a gas loses on binding, and any solvent, so they don't by themselves say which density forms. ", "face": {"name": "bare AlN(10-10)", "made": "The slab was cut from the bulk crystal, with 4 bilayers and a bare, relaxed back. The lowest 2 are held. It keeps the lattice constants of r²SCAN+rVV10, and was relaxed again in each layer's own cell."}, "molecule": {"formula": "C₄H₁₀S", "smiles": "SCCCC", "R": "butyl"}, "equation": "R–SH → RS* + H*", "notation": "* marks what is on the face, and a negative energy is downhill from the clean face and the gas. The H* is on one of the face's anions. A tilt is from the face's normal, and the thickness runs from the clean face's highest atom to each molecule's highest, both other than H, and is averaged over the cell's molecules. The change of work function is that of the vacuum level over the face, against that under the slab. It leaves out band bending.", "layers": [{"molecules_per_nm²": 4.32, "area_per_molecule_Å²": 23.2, "molecules_in_the_cell": 2, "k_points": "2×3", "energy_of_the_equation_per_molecule_eV": {"rev-vdW-DF2": -3.21, "r²SCAN+rVV10": -3.38, "optB88-vdW": -3.38, "BEEF-vdW": -2.96}, "energy_per_area_in_rev-vdW-DF2_eV_per_nm²": -13.9, "change_of_work_function_eV": {"rev-vdW-DF2": -0.37, "r²SCAN+rVV10": -0.31, "optB88-vdW": -0.35, "BEEF-vdW": -0.24}, "tilt_of_each_tail_degrees": [36, 28], "thickness_Å": 6.4, "gauche_bonds_within_the_cell's_tails": 0, "each_molecule's_bonds_to_the_face_Å": ["S–Al 2.26", "S–Al 2.44, S–Al 2.48"], "packings_relaxed_with_the_potential": 389, "DFT's_other_packings_above_it_eV_per_molecule": [0.03, 0.17]}, {"molecules_per_nm²": 3.24, "area_per_molecule_Å²": 30.9, "molecules_in_the_cell": 1, "k_points": "3×3", "energy_of_the_equation_per_molecule_eV": {"rev-vdW-DF2": -3.32, "r²SCAN+rVV10": -3.49, "optB88-vdW": -3.47, "BEEF-vdW": -3.05}, "energy_per_area_in_rev-vdW-DF2_eV_per_nm²": -10.8, "change_of_work_function_eV": {"rev-vdW-DF2": -0.93, "r²SCAN+rVV10": -0.9, "optB88-vdW": -0.92, "BEEF-vdW": -0.83}, "tilt_of_each_tail_degrees": [53], "thickness_Å": 5.3, "gauche_bonds_within_the_cell's_tails": 0, "each_molecule's_bonds_to_the_face_Å": ["S–Al 2.44, S–Al 2.51"], "packings_relaxed_with_the_potential": 181, "DFT's_other_packings_above_it_eV_per_molecule": [0.03, 0.04, 0.18]}, {"molecules_per_nm²": 2.59, "area_per_molecule_Å²": 38.6, "molecules_in_the_cell": 2, "k_points": "2×3", "energy_of_the_equation_per_molecule_eV": {"rev-vdW-DF2": -3.29, "r²SCAN+rVV10": -3.46, "optB88-vdW": -3.42, "BEEF-vdW": -3.01}, "energy_per_area_in_rev-vdW-DF2_eV_per_nm²": -8.5, "change_of_work_function_eV": {"rev-vdW-DF2": -0.84, "r²SCAN+rVV10": -0.81, "optB88-vdW": -0.83, "BEEF-vdW": -0.75}, "tilt_of_each_tail_degrees": [54, 52], "thickness_Å": 5.3, "gauche_bonds_within_the_cell's_tails": 0, "each_molecule's_bonds_to_the_face_Å": ["S–Al 2.42, S–Al 2.52", "S–Al 2.45, S–Al 2.49"], "packings_relaxed_with_the_potential": 384, "DFT's_other_packings_above_it_eV_per_molecule": [0.02, 0.03, 0.04, 0.08]}], "between_the_densities": {"molecules_per_nm²_with_the_lowest_energy_per_molecule": {"rev-vdW-DF2": 3.24, "r²SCAN+rVV10": 3.24, "optB88-vdW": 3.24, "BEEF-vdW": 3.24}, "one_density_is_within_0.05_eV_of_the_lowest_in_every_method": true, "energy_of_each_added_molecule_eV": {"from 2.59 to 3.24 per nm²": {"rev-vdW-DF2": -3.4, "r²SCAN+rVV10": -3.6, "optB88-vdW": -3.6, "BEEF-vdW": -3.2}, "from 3.24 to 4.32 per nm²": {"rev-vdW-DF2": -2.9, "r²SCAN+rVV10": -3.1, "optB88-vdW": -3.1, "BEEF-vdW": -2.7}}, "note": "An added molecule's energy is a small difference between two layers, which magnifies their errors several times."}, "structure_of_one_layer": {"molecules_per_nm²": 4.32, "cell_Å": [[-7.818, 1.462, 0.0], [-0.395, -5.849, 0.0], [0.0, 0.0, 36.0]], "atoms_Å": ["Al -1.43 -0.61 1.20 held", "N -2.65 -4.92 1.00 held", "Al -1.56 -3.67 1.76 held", "N -2.45 -2.00 1.84 held", "Al -0.40 -5.83 3.68 held", "N -1.29 -4.17 3.64 held", "Al -0.20 -2.92 4.51 held", "N -1.09 -1.24 4.53 held", "Al -6.85 -3.65 6.34", "N -7.73 -1.97 6.32", "Al -1.57 -3.63 7.19", "N -2.48 -1.96 7.24", "Al -7.86 1.44 9.02", "N -1.27 -4.18 8.93", "Al -0.32 -2.86 9.91", "N -3.80 -2.75 9.92", "Al -6.91 -3.54 1.20 held", "N -7.73 -1.99 1.00 held", "Al -6.64 -0.75 1.76 held", "N -7.53 0.93 1.84 held", "Al -5.49 -2.90 3.68 held", "N -6.37 -1.24 3.64 held", "Al -5.28 0.00 4.51 held", "N -6.57 -4.17 4.53 held", "Al -4.12 -2.18 6.35", "N -5.01 -0.51 6.36", "Al -6.66 -0.73 7.26", "N -7.53 0.94 7.22", "Al -5.48 -2.91 9.06", "N -6.40 -1.26 9.11", "Al -5.31 -0.00 10.00", "N -1.09 -1.22 9.89", "Al -4.17 -2.07 1.20 held", "N -4.99 -0.53 1.00 held", "Al -3.90 0.72 1.76 held", "N -5.19 -3.46 1.84 held", "Al -2.75 -1.44 3.68 held", "N -3.64 0.22 3.64 held", "Al -2.94 -4.38 4.51 held", "N -3.83 -2.71 4.53 held", "Al -1.37 -0.72 6.35", "N -2.68 -4.90 6.33", "Al -4.30 -5.11 7.27", "N -5.20 -3.43 7.27", "Al -2.70 -1.42 9.07", "N -3.63 0.24 9.13", "Al -2.82 -4.38 9.94", "N -6.57 -4.17 9.92", "S -5.29 -0.67 12.16", "C -4.55 0.79 13.02", "C -5.35 1.18 14.26", "C -4.70 2.35 15.01", "C -5.52 2.80 16.23", "H -4.51 1.65 12.32", "H -3.51 0.53 13.29", "H -6.38 1.46 13.95", "H -5.44 0.31 14.93", "H -3.68 2.07 15.32", "H -4.59 3.20 14.31", "H -6.53 3.11 15.93", "H -5.04 3.65 16.74", "H -5.62 1.98 16.96", "S -0.95 1.83 11.85", "C -1.55 3.26 12.85", "C -0.81 3.37 14.18", "C -1.25 4.63 14.94", "C -0.60 4.72 16.33", "H -2.63 3.12 13.01", "H -1.40 4.16 12.23", "H -1.00 2.47 14.79", "H 0.28 3.41 14.00", "H -0.99 5.52 14.34", "H -2.35 4.63 15.05", "H -0.89 3.87 16.96", "H -0.90 5.65 16.85", "H 0.50 4.72 16.25", "H -6.81 -3.90 10.88", "H -3.95 -2.37 10.87"]}, "run_times": ["rev-vdW-DF2 relaxation of a molecule in VASP, with the learned potential PET-MAD-S choosing the steps, 2 runs (15 atoms): 190 to 277 s each on 32 vCPUs (AMD EPYC).", "single points of a molecule in VASP, in rev-vdW-DF2, optB88-vdW, BEEF-vdW (15 atoms): 207 s on 32 vCPUs (Intel Xeon).", "single points of a molecule in VASP, in r²SCAN+rVV10 (15 atoms): 176 s on 32 vCPUs (Intel Xeon).", "search over packings with the learned potential PET-MAD-S and D3, 12 runs (66 to 110 atoms): 294 to 867 s each on 32 vCPUs (AMD EPYC, Intel Xeon).", "rev-vdW-DF2 relaxation in VASP, with the learned potential PET-MAD-S choosing the steps, 11 runs (78 to 110 atoms): 230 to 1,123 s each on 32 vCPUs (AMD EPYC, Intel Xeon).", "rev-vdW-DF2 relaxation in VASP, with the learned potential PET-MAD-S choosing the steps, 10 runs (32 to 48 atoms): 241 to 737 s each on 16 vCPUs (AMD EPYC, Intel Xeon).", "single points in VASP, in rev-vdW-DF2, optB88-vdW, BEEF-vdW, 3 runs (78 to 110 atoms): 265 to 596 s each on 32 vCPUs (AMD EPYC).", "single points in VASP, in r²SCAN+rVV10, 6 runs (32 to 110 atoms): 230 to 1,047 s each on 32 vCPUs (AMD EPYC, Intel Xeon).", "single points in VASP, in rev-vdW-DF2, with spin, 2 runs (78 to 110 atoms): 205 to 456 s each on 32 vCPUs (AMD EPYC).", "single points in VASP, in rev-vdW-DF2, optB88-vdW, BEEF-vdW, 3 runs (32 to 48 atoms): 265 to 432 s each on 16 vCPUs (AMD EPYC).", "search over packings with the learned potential PET-MAD-S and D3, 6 runs (41 to 47 atoms): 119 to 313 s each on 16 vCPUs (AMD EPYC, Intel Xeon).", "single points in VASP, in rev-vdW-DF2, with spin (47 atoms): 288 s on 16 vCPUs (AMD EPYC)."]}